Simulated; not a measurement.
{"material": "Pnma GeS(100) on I-42d AgAlSe₂(110)", "family": "junctions of semiconductors and insulators", "design": {"substrate": "AgAlSe2", "film": "GeS", "fit": 1}, "method": "One abrupt interface between two stoichiometric slabs in vacuum, at 0 K, with the film strained to the substrate. Each crystal was relaxed beforehand in r²SCAN+rVV10 in VASP. The learned potential PET-MAD ranked its faces and endings, and with D3 chose the arrangement, and but for a ferromagnet set the film's thinning and inner displacements and each slab's far face, which DFT holds as they are. r²SCAN+rVV10 in our DFT code (PAW, 480 eV, dipole correction) relaxed up to 6 Å on each side of the interface, and the same atoms of each slab alone, for up to three pairs of endings. The values are those of the pair with the highest work of separation less what its two cuts cost in the potential. Band edges are those of the unstrained bulk crystals in HSE06, plus any spin–orbit shift from r²SCAN in VASP, lined up by the atoms' potentials in each slab's middle, and followed to the interface along any field there.", "check_against_measurements": {"summary": "The valence offsets were compared with published measurements on 103 pairs, whatever face was measured, and the conduction offsets on 40, many of them derived from measured gaps. They were 0.91 and 0.93 eV off (root mean square). Half of the valence offsets were within 0.38 eV, but 19 missed by over 1 eV, and the worst by 3.9 eV. Sorted afterwards, those with a face that is said to be made neutral by a partly filled plane, or with a warning of a field, did no better than predicting no change, and those with a gap of over 6 eV were about 1.2 eV off. The work and the dipole are unchecked. About a fifth of the library was added after this comparison: most of its magnets, ordered alloys and semimetals, every crystal of over 24 atoms, and those with Pr, Nd or a noble gas.", "properties": {"valence offset": {"bar": "missed, with a mean error in a change of 0.92 eV, against a bar of 0.35 and 1.76 for predicting no change", "least_change_taken_as_resolved": "0.95 eV"}, "conduction offset": {"bar": "missed, with a mean error in a change of 0.70 eV, against a bar of 0.35 and 1.42 for predicting no change", "least_change_taken_as_resolved": "0.95 eV"}}}, "known_limit": "Our DFT code often warns that a k-mesh, which is shifted off Γ, lacks the crystal's symmetry. For 107 bulk crystals with that warning, the HSE06 gaps were within 0.1 eV of VASP's. Its effect on the slabs is untested.", "warnings": ["Nothing tests whether the two crystals would react, or whether this interface could be grown. Other faces, endings or oxygen contents can give very different values."], "substrate": {"formula": "AgAlSe2", "space_group": "I-42d", "lattice_lengths_A": [5.976, 5.976, 10.875], "face": "(110)", "cells_in_the_ending": 1, "outer_planes_before_relaxing": "AgAlSe, Se at 0.3 Å, AgAlSe at 2.2 Å, Se at 2.4 Å", "hse06_gap_eV": 2.31, "spin_orbit_coupling_included": true, "bare_ionisation_energy_eV": 6.37, "bare_electron_affinity_eV": 4.05}, "film": {"formula": "GeS", "space_group": "Pnma", "lattice_lengths_A": [10.519, 3.602, 4.409], "face": "(100)", "cells_in_the_ending": 1, "outer_planes_before_relaxing": "GeS, GeS at 2.5 Å", "hse06_gap_eV": 1.69, "spin_orbit_coupling_included": true, "bare_ionisation_energy_eV": 5.08, "bare_electron_affinity_eV": 3.39}, "fit": "6 cells of GeS(100) on 2 of AgAlSe₂(110), with [001] along [1-10], in 91.9 Å² and 192 atoms; the film is strained by +0.6% and −4.2% in the plane and +0.7% along its normal", "values": {"valence_offset_eV": 0.95, "conduction_offset_eV": 0.32, "work_of_separation_J_per_m2": 0.29, "shortest_distance_across_A": 2.66, "interface_dipole_eV": -0.34, "alignment": "staggered (type II), with the lower conduction edge in AgAlSe₂ and the higher valence edge in GeS"}, "standard_errors": {}, "definitions": {"valence_offset_eV": "The film's valence edge less the substrate's.", "conduction_offset_eV": "The film's conduction edge less the substrate's.", "work_of_separation_J_per_m2": "The energy to part the interface into two relaxed slabs, with the film still strained.", "shortest_distance_across_A": "The shortest distance between an atom of the substrate and one of the film.", "interface_dipole_eV": "How far joining raises the film's levels against the substrate's, from where a common vacuum level puts them."}, "search": ["the learned potential PET-MAD, with D3's dispersion, relaxed 32 placings, and has a work of separation of 0.28 J/m² for this one", "AgAlSe₂ ends, before relaxing and in one cell of its face, in AgAlSe, Se at 0.3 Å, AgAlSe at 2.2 Å, Se at 2.4 Å", "GeS ends, before relaxing and in one cell of its face, in GeS, GeS at 2.5 Å"], "other_endings": [], "bonding": "shortest distance across 2.66 Å (Ge–Ag, the film's atom first); contacts within 1.17 times their covalent radii and 0.7 Å of both atoms' shortest: Ge–Ag 1.1 per nm² at 2.66 Å", "structure": {"cell_A": [[5.186, 6.673, 0.0], [-8.587, 6.673, 0.0], [0.0, 0.0, 57.6]], "symbols": "Se Ag Al Se Se Ag Al Se Se Ag Al Se Se Ag Al Se Se Ag Al Se Se Ag Al Se Se Ag Al Se Se Ag Al Se Se Ag Al Se Se Ag Al Se Se Ag Al Se Se Ag Al Se Se Ag Al Se Se Ag Al Se Se Ag Al Se Se Ag Al Se Se Ag Al Se Se Ag Al Se Ge S S Ge Ge S S Ge Ge S S Ge Ge S S Ge Ge S S Ge Ge S S Ge Ge S S Ge Ge S S Ge Ge S S Ge Ge S S Ge Ge S S Ge Ge S S Ge Ge S S Ge Ge S S Ge Ge S S Ge Ge S S Ge Ge S S Ge Ge S S Ge Ge S S Ge Ge S S Ge Ge S S Ge Ge S S Ge Ge S S Ge Ge S S Ge Ge S S Ge Ge S S Ge Ge S S Ge Ge S S Ge Ge S S Ge Ge S S Ge", "substrate_atoms": 72, "positions_from_the_learned_potential_A": [[0.32, 2.67, 6.57], [-0.28, 0.43, 7.68], [2.09, 3.53, 7.71], [2.6, 5.79, 7.24], [-4.91, 9.13, 9.1], [-0.52, 3.2, 8.98], [-5.17, 6.74, 9.22], [-0.51, 5.88, 9.45], [2.89, 5.98, 11.19], [2.58, 3.35, 11.35], [5.17, 6.67, 11.35], [0.11, 2.38, 11.47], [-0.72, 5.72, 13.3], [-5.14, 6.67, 13.45], [-0.85, 3.34, 13.45], [-4.83, 9.3, 13.61], [0.32, 2.62, 15.41], [0.0, 0.0, 15.57], [2.59, 3.34, 15.57], [2.72, 5.72, 15.72], [-5.02, 9.05, 17.53], [-0.85, 3.34, 17.68], [-5.14, 6.67, 17.68], [-0.53, 5.96, 17.83], [2.93, 5.96, 19.63], [-5.96, 10.01, 19.85], [-8.57, 6.69, 19.79], [0.13, 2.4, 19.95], [-0.85, 5.74, 21.85], [-5.04, 6.14, 21.89], [-0.91, 3.34, 21.91], [-4.76, 8.97, 21.97], [0.35, 2.84, 23.87], [-0.19, 0.31, 23.76], [2.42, 3.73, 23.15], [2.84, 5.68, 24.26], [-1.38, 9.34, 6.57], [-1.98, 7.11, 7.68], [0.39, 10.2, 7.71], [-4.29, 5.79, 7.24], [1.98, 9.13, 9.1], [-2.22, 9.88, 8.98], [1.72, 6.74, 9.22], [-7.4, 5.88, 9.45], [-4.0, 5.98, 11.19], [-4.3, 3.35, 11.35], [-1.71, 6.67, 11.35], [-1.59, 9.06, 11.47], [-2.42, 12.39, 13.3], [1.74, 6.67, 13.45], [-2.55, 10.01, 13.45], [-3.13, 2.62, 13.61], [-1.38, 9.3, 15.41], [-1.7, 6.67, 15.57], [-4.29, 3.34, 15.57], [-4.16, 5.72, 15.72], [1.87, 9.05, 17.53], [-2.55, 10.01, 17.68], [1.74, 6.67, 17.68], [-7.42, 5.96, 17.83], [-3.91, 5.89, 19.57], [-4.18, 3.26, 19.91], [-1.66, 6.69, 19.8], [-1.51, 9.06, 19.9], [-2.46, 12.34, 21.74], [1.74, 6.25, 21.97], [-2.57, 9.93, 21.86], [2.09, 9.04, 22.15], [-1.42, 9.36, 23.86], [-1.64, 6.64, 24.39], [-4.54, 3.72, 23.43], [-4.15, 5.8, 24.27], [-0.76, 3.96, 51.03], [1.66, 4.11, 50.74], [-1.06, 3.56, 48.67], [-0.61, 1.19, 48.39], [-0.0, 4.93, 45.64], [0.45, 2.57, 45.35], [-2.27, 2.01, 43.25], [0.13, 2.15, 42.96], [-0.69, 4.09, 40.35], [1.72, 4.23, 40.05], [-1.01, 3.68, 37.96], [-0.56, 1.31, 37.67], [-0.0, 4.93, 35.05], [0.45, 2.57, 34.76], [-2.27, 2.01, 32.66], [0.13, 2.15, 32.37], [-0.75, 3.96, 29.58], [1.65, 4.13, 29.39], [-1.05, 3.58, 27.22], [-0.59, 1.19, 26.93], [1.84, 7.29, 51.03], [-0.93, 0.77, 50.74], [1.53, 6.9, 48.67], [1.98, 4.52, 48.39], [2.59, 8.27, 45.64], [3.05, 5.9, 45.35], [0.32, 5.35, 43.25], [2.73, 5.49, 42.96], [1.9, 7.42, 40.35], [-0.88, 0.89, 40.05], [1.58, 7.01, 37.96], [2.04, 4.64, 37.67], [2.59, 8.27, 35.05], [3.05, 5.9, 34.76], [0.32, 5.35, 32.66], [2.73, 5.49, 32.37], [1.84, 7.31, 29.61], [-0.94, 0.79, 29.3], [1.52, 6.92, 27.25], [1.97, 4.51, 26.95], [-3.62, 6.18, 51.03], [-1.2, 6.33, 50.74], [-3.92, 5.78, 48.67], [-3.47, 3.41, 48.39], [-2.87, 7.16, 45.64], [-2.41, 4.79, 45.35], [-5.14, 4.24, 43.25], [-2.73, 4.38, 42.96], [-3.55, 6.31, 40.35], [-1.14, 6.45, 40.05], [-3.87, 5.9, 37.96], [-3.42, 3.53, 37.67], [-2.87, 7.16, 35.05], [-2.41, 4.79, 34.76], [-5.14, 4.24, 32.66], [-2.73, 4.38, 32.37], [-3.6, 6.21, 29.7], [-1.19, 6.34, 29.24], [-3.91, 5.8, 27.39], [-3.46, 3.46, 26.96], [-1.03, 9.52, 51.03], [-3.79, 3.0, 50.74], [-1.33, 9.12, 48.67], [-0.88, 6.75, 48.39], [-0.27, 10.49, 45.64], [0.18, 8.13, 45.35], [-2.54, 7.57, 43.25], [-0.14, 7.71, 42.96], [-0.96, 9.65, 40.35], [-3.74, 3.12, 40.05], [-1.28, 9.24, 37.96], [-0.83, 6.87, 37.67], [-0.27, 10.49, 35.05], [0.18, 8.13, 34.76], [-2.54, 7.57, 32.66], [-0.14, 7.71, 32.37], [-1.0, 9.55, 29.66], [-3.78, 3.0, 29.31], [-1.31, 9.14, 27.31], [-0.84, 6.83, 26.92], [-6.48, 8.4, 51.03], [-4.06, 8.56, 50.74], [-6.79, 8.01, 48.67], [-6.34, 5.63, 48.39], [-5.73, 9.38, 45.64], [-5.27, 7.02, 45.35], [-8.0, 6.46, 43.25], [-5.59, 6.6, 42.96], [-6.42, 8.54, 40.35], [-4.01, 8.68, 40.05], [-6.74, 8.12, 37.96], [-6.28, 5.76, 37.67], [-5.73, 9.38, 35.05], [-5.27, 7.02, 34.76], [-8.0, 6.46, 32.66], [-5.59, 6.6, 32.37], [-6.48, 8.43, 29.61], [-4.06, 8.57, 29.34], [-6.77, 8.03, 27.23], [-6.3, 5.64, 26.94], [-3.89, 11.74, 51.03], [-6.66, 5.22, 50.74], [-4.19, 11.35, 48.67], [-3.74, 8.97, 48.39], [-3.14, 12.72, 45.64], [-2.68, 10.35, 45.35], [-5.41, 9.8, 43.25], [-3.0, 9.94, 42.96], [-3.82, 11.87, 40.35], [-6.6, 5.34, 40.05], [-4.14, 11.46, 37.96], [-3.69, 9.09, 37.67], [-3.14, 12.72, 35.05], [-2.68, 10.35, 34.76], [-5.41, 9.8, 32.66], [-3.0, 9.94, 32.37], [-3.88, 11.75, 29.62], [-6.65, 5.23, 29.34], [-4.18, 11.34, 27.27], [-3.73, 8.97, 26.96]], "relaxed_positions_A": [[0.32, 2.67, 6.57], [-0.28, 0.43, 7.68], [2.09, 3.53, 7.71], [2.6, 5.79, 7.24], [-4.91, 9.13, 9.1], [-0.52, 3.2, 8.98], [-5.17, 6.74, 9.22], [-0.51, 5.88, 9.45], [2.89, 5.98, 11.19], [2.58, 3.35, 11.35], [5.17, 6.67, 11.35], [0.11, 2.38, 11.47], [-0.72, 5.72, 13.3], [-5.14, 6.67, 13.45], [-0.85, 3.34, 13.45], [-4.83, 9.3, 13.61], [0.32, 2.62, 15.41], [0.0, 0.0, 15.57], [2.59, 3.34, 15.57], [2.72, 5.72, 15.72], [-5.02, 9.05, 17.53], [-0.85, 3.34, 17.68], [-5.14, 6.67, 17.68], [-0.53, 5.96, 17.83], [2.91, 5.98, 19.65], [-5.97, 10.02, 19.83], [-8.58, 6.69, 19.79], [0.13, 2.41, 19.96], [-0.83, 5.74, 21.85], [-5.03, 6.22, 21.91], [-0.89, 3.35, 21.93], [-4.76, 9.01, 21.96], [0.34, 2.83, 23.91], [-0.17, 0.31, 23.72], [2.43, 3.72, 23.23], [2.86, 5.7, 24.28], [-1.38, 9.34, 6.57], [-1.98, 7.11, 7.68], [0.39, 10.2, 7.71], [-4.29, 5.79, 7.24], [1.98, 9.13, 9.1], [-2.22, 9.88, 8.98], [1.72, 6.74, 9.22], [-7.4, 5.88, 9.45], [-4.0, 5.98, 11.19], [-4.3, 3.35, 11.35], [-1.71, 6.67, 11.35], [-1.59, 9.06, 11.47], [-2.42, 12.39, 13.3], [1.74, 6.67, 13.45], [-2.55, 10.01, 13.45], [-3.13, 2.62, 13.61], [-1.38, 9.3, 15.41], [-1.7, 6.67, 15.57], [-4.29, 3.34, 15.57], [-4.16, 5.72, 15.72], [1.87, 9.05, 17.53], [-2.55, 10.01, 17.68], [1.74, 6.67, 17.68], [-7.42, 5.96, 17.83], [-3.92, 5.91, 19.58], [-4.18, 3.27, 19.91], [-1.66, 6.68, 19.81], [-1.51, 9.06, 19.91], [-2.43, 12.34, 21.72], [1.75, 6.31, 22.02], [-2.55, 9.95, 21.87], [2.09, 9.08, 22.16], [-1.43, 9.39, 23.89], [-1.64, 6.68, 24.39], [-4.54, 3.75, 23.48], [-4.15, 5.85, 24.28], [-0.8, 3.89, 50.95], [1.62, 4.05, 50.66], [-1.11, 3.5, 48.59], [-0.66, 1.12, 48.31], [-0.05, 4.87, 45.56], [0.41, 2.5, 45.27], [-2.32, 1.95, 43.17], [0.09, 2.09, 42.88], [-0.74, 4.03, 40.26], [1.67, 4.17, 39.97], [-1.06, 3.61, 37.88], [-0.6, 1.25, 37.59], [-0.05, 4.87, 34.97], [0.41, 2.5, 34.68], [-2.32, 1.95, 32.58], [0.09, 2.09, 32.29], [-0.75, 3.96, 29.61], [1.65, 4.12, 29.39], [-1.07, 3.55, 27.25], [-0.6, 1.18, 26.95], [1.79, 7.23, 50.95], [-0.98, 0.71, 50.66], [1.49, 6.83, 48.59], [1.94, 4.46, 48.31], [2.54, 8.21, 45.56], [3.0, 5.84, 45.27], [0.27, 5.29, 43.17], [2.68, 5.43, 42.88], [1.86, 7.36, 40.26], [-0.92, 0.83, 39.97], [1.54, 6.95, 37.88], [1.99, 4.58, 37.59], [2.54, 8.21, 34.97], [3.0, 5.84, 34.68], [0.27, 5.29, 32.58], [2.68, 5.43, 32.29], [1.84, 7.31, 29.65], [-0.94, 0.77, 29.32], [1.53, 6.91, 27.28], [1.96, 4.51, 26.99], [-3.66, 6.12, 50.95], [-1.25, 6.27, 50.66], [-3.97, 5.72, 48.59], [-3.52, 3.35, 48.31], [-2.91, 7.09, 45.56], [-2.45, 4.73, 45.27], [-5.18, 4.17, 43.17], [-2.77, 4.31, 42.88], [-3.6, 6.25, 40.26], [-1.19, 6.39, 39.97], [-3.92, 5.84, 37.88], [-3.46, 3.47, 37.59], [-2.91, 7.09, 34.97], [-2.45, 4.73, 34.68], [-5.18, 4.17, 32.58], [-2.77, 4.31, 32.29], [-3.6, 6.21, 29.72], [-1.21, 6.32, 29.22], [-3.94, 5.78, 27.4], [-3.47, 3.45, 26.98], [-1.07, 9.45, 50.95], [-3.84, 2.93, 50.66], [-1.38, 9.06, 48.59], [-0.93, 6.68, 48.31], [-0.32, 10.43, 45.56], [0.14, 8.06, 45.27], [-2.59, 7.51, 43.17], [-0.18, 7.65, 42.88], [-1.0, 9.59, 40.26], [-3.78, 3.05, 39.97], [-1.32, 9.17, 37.88], [-0.87, 6.81, 37.59], [-0.32, 10.43, 34.97], [0.14, 8.06, 34.68], [-2.59, 7.51, 32.58], [-0.18, 7.65, 32.29], [-1.01, 9.55, 29.69], [-3.79, 3.0, 29.32], [-1.32, 9.14, 27.33], [-0.82, 6.85, 26.92], [-6.53, 8.34, 50.95], [-4.11, 8.49, 50.66], [-6.83, 7.95, 48.59], [-6.38, 5.57, 48.31], [-5.77, 9.32, 45.56], [-5.32, 6.95, 45.27], [-8.04, 6.4, 43.17], [-5.64, 6.54, 42.88], [-6.46, 8.47, 40.26], [-4.05, 8.62, 39.97], [-6.78, 8.06, 37.88], [-6.33, 5.69, 37.59], [-5.77, 9.32, 34.97], [-5.32, 6.95, 34.68], [-8.04, 6.4, 32.58], [-5.64, 6.54, 32.29], [-6.48, 8.42, 29.61], [-4.06, 8.56, 29.32], [-6.78, 8.02, 27.23], [-6.32, 5.64, 26.96], [-3.93, 11.68, 50.95], [-6.7, 5.16, 50.66], [-4.24, 11.28, 48.59], [-3.79, 8.91, 48.31], [-3.18, 12.65, 45.56], [-2.72, 10.29, 45.27], [-5.45, 9.74, 43.17], [-3.04, 9.88, 42.88], [-3.87, 11.81, 40.26], [-6.64, 5.28, 39.97], [-4.19, 11.4, 37.88], [-3.73, 9.03, 37.59], [-3.18, 12.65, 34.97], [-2.72, 10.29, 34.68], [-5.45, 9.74, 32.58], [-3.04, 9.88, 32.29], [-3.88, 11.75, 29.64], [-6.67, 5.22, 29.34], [-4.2, 11.33, 27.28], [-3.74, 8.97, 26.96]], "largest_force_eV_per_A": 0.015}, "run_times": ["structure search with the learned potential PET-MAD and D3 (192 atoms): 328 s on 16 vCPUs (AMD EPYC).", "r²SCAN+rVV10 potentials and edges of a bulk crystal in our DFT code, 2 runs (8 atoms): 6 s each on 16 vCPUs (AMD EPYC, Intel Xeon).", "HSE06 band edges of a bulk crystal in our DFT code, 2 runs (8 atoms): 6 to 9 s each on 16 vCPUs (AMD EPYC).", "r²SCAN+rVV10 relaxation of a slab in our DFT code, 3 runs (72 to 192 atoms): 84 to 550 s each on 16 vCPUs (Intel Xeon).", "r²SCAN+rVV10 single point of a slab in our DFT code, 3 runs (72 to 192 atoms): 77 to 274 s each on 16 vCPUs (AMD EPYC)."]}